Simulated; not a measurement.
{"series": "Adsorption of hexyne on metals with adsorbed O", "what_changes": "the metal, with its usual cover of O", "about": "These values are gathered from the members' own records, and the series may have further members that aren't given here. A pair of members is compared in the methods that have both. The methods disagree on it if two put it in opposite orders, each by more than any stated margin, and it's otherwise too close to tell if one is within that margin. Signs are counted likewise. A percentage is null where the mean size is within the margin. Agreement between methods doesn't show that they're right.", "quantities": [{"quantity": "adsorption energy, in eV", "methods_and_checks": ["Plane-wave PAW DFT, with one adsorbate in a periodic slab's cell. A learned potential proposed the poses, r²SCAN+rVV10 relaxed the best, and the other functionals took its lowest structure, which they relaxed again on metals and left as it was elsewhere, so another form may be lower in them. Each value is for the lowest structure found in which the adsorbate stays whole, counted from the clean slab and the free adsorbate, and is negative for binding. A member that reacted in every start, or in effect in its lowest structure, is missing. Reactions weren't searched for and no barrier was calculated, so a member with no remark on a lower product may be only metastable too. Members can also differ in their cell, as each one's coverage shows, and unlike surfaces in their slab's thickness and in how fully they're ended."], "members": [{"member": "Mo(110), with half a layer of O in threefold hollows (2×1)", "note": "0.9 per nm²; C bonded to the surface's Mo at 2.17 Å, with 2 Mo–O bonds of the slab opened; its class is unchecked against measurements", "r²SCAN+rVV10": -3.54, "rev-vdW-DF2": -3.25, "vdW-DF2": -1.87}, {"member": "Ru(0001), with a quarter layer of O in hcp hollows (2×2)", "note": "1.0 per nm²; C bonded to the surface's Ru at 2.06 Å; its class is unchecked against measurements", "r²SCAN+rVV10": -3.28, "rev-vdW-DF2": -2.94, "vdW-DF2": -1.55}, {"member": "W(110), with half a layer of O in threefold hollows (2×1)", "note": "0.9 per nm²; C bonded to the surface's W at 2.17 Å, with 2 W–O bonds of the slab opened; its class is unchecked against measurements", "r²SCAN+rVV10": -3.89, "rev-vdW-DF2": -3.53, "vdW-DF2": -2.06}], "agreement": {"margin": 0.05, "all methods": {"on_each_member's_sign": {"agree": 3, "disagree": 0}, "on_each_pair's_order": {"agree": 3, "disagree": 0}}, "rev-vdW-DF2 against r²SCAN+rVV10": {"on_each_member's_sign": {"agree": 3, "disagree": 0}, "on_each_pair's_order": {"agree": 3, "disagree": 0}, "mean_difference": 0.33, "mean_absolute_difference_as_percent_of_the_mean_size": 9.2, "mean_absolute_difference_in_changes_between_members_as_percent_of_their_mean_size": 11.5}, "vdW-DF2 against r²SCAN+rVV10": {"on_each_member's_sign": {"agree": 3, "disagree": 0}, "on_each_pair's_order": {"agree": 3, "disagree": 0}, "mean_difference": 1.74, "mean_absolute_difference_as_percent_of_the_mean_size": 48.8, "mean_absolute_difference_in_changes_between_members_as_percent_of_their_mean_size": 26.2}}}]}